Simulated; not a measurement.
{"property": "ideal shear strength", "host": "MgAl2O4", "host_structure": "spinel", "load": "shear on (1 1 1) along [1 -1 0]", "series": ["Ideal strengths of spinel MgAl2O4", "The ideal strength of spinel crystals in shear on (1 1 1) along [1 -1 0]"], "definition": "The crystal's (1 1 1) planes, whose normal is z, are sheared evenly towards [1 -1 0], which is x, with its atoms and the other five stresses relaxed. The ideal strength is the first peak of the true stress against the engineering strain, along a path that keeps the cell's periodicity and the symmetry that the load leaves. It is an upper bound for a crystal with no defects, and real ones usually fail far below it.", "method": "r²SCAN, PBEsol and RPBE each relaxed the crystal and followed its own path, in VASP 6.6.1 (a patched build), in a cell of 14 atoms with 128 k-points and Gaussian smearing of 0.07 eV. All values are from plane waves to 600 eV and the PAW datasets Mg, Al and O_GW_new. Stresses were corrected for the basis's Pulay stress. An optimiser of ours relaxed whatever the load's symmetry leaves free, until what was left should change the stress by about 1% or 0.02 GPa, though a point, even the peak, can be some 6% high where the crystal is about to give way. The highest point was then nudged, within that symmetry, and relaxed again more tightly. A fall of under 2% or 0.03 GPa isn't counted as a peak. The peak is the highest calculated point, so its strain can be off by half a step, and its stress can be about 2% low. HSE06 is a single point at r²SCAN's peak, on 27 k-points. Its stress is the slope of its energy along that path, with r²SCAN's change to the finer mesh added, so it only estimates its own peak. The runs had no spin. r²SCAN's path was tested near its highest stress, and further back if it was unstable there. The test took the phonons by finite displacements (Phonopy), at Γ alone, and long waves in every direction from the elastic constants under that stress. It misses instabilities at other wavevectors, and any that has healed by that strain. Wavevectors are in the conventional cell's reciprocal vectors. A long wave's stiffness isn't given where a phonon at Γ is imaginary. Gaps are those on the k-mesh. There is no spin–orbit coupling, zero-point motion or temperature.", "known_errors": "On the cases calculated so far, the main method missed its check against published measurements, most of them taken from abstracts or at second hand: a crystal's lowest limit in shear differed from the stress at an indenter's first pop-in by 38% (1.9 GPa) at the median of 22 crystals, and was the higher in 12, and the order was right in 83% of the pairs whose measurements differ by over 30%. In a sample of cases, a finer k-mesh with less smearing moved most peaks by under 1%, but several metals' by up to 7%. Where a curve pauses, the mesh can also decide whether that pause counts as the first peak, and so change the value severalfold. Single points in a second code, our DFT code, on the same structures gave most peak stresses within 2%, and all over 1 GPa within 6%. Where PBEsol's peak was estimated in the same way as HSE06's, as a test, it missed that functional's own by 1% at the median, but by over 10% in a few cases.", "peak_stress_GPa": {"r2SCAN": 18.8, "PBEsol": 17.7, "RPBE": 14.7, "HSE06": 18.3}, "agreement": "The methods span 4.1 GPa, or 24% of their mean size.", "strain_at_the_peak_percent": {"r2SCAN": 42.0, "PBEsol": 42.0, "RPBE": 40.3}, "how_the_path_ends": {"r2SCAN, PBEsol and RPBE": "The stress passes through a smooth peak."}, "earlier_instability": "In r²SCAN the path becomes unstable at about 27.8% strain and 13.9 GPa, which is 74% of its highest stress, by a soft phonon at Γ. Beyond that the crystal would leave this path. It may fail there, or turn into a less symmetric form that carries more, which wasn't followed.", "peak_stress_over_modulus_under_this_load_r2SCAN": 0.241, "unstrained_crystal": {"space_group": "Fd-3m (227)", "conventional_cell_to_which_the_indices_refer": {"r2SCAN": {"a_ang": 8.077}, "PBEsol": {"a_ang": 8.107}, "RPBE": {"a_ang": 8.226}}, "modulus_under_this_load_from_the_elastic_constants_r2SCAN_GPa": 78, "the_same_from_a_parabola_through_the_path's_first_three_points_r2SCAN_GPa": 79, "structure_r2SCAN": {"cell_ang": [[-2.856, -1.649, 4.663], [2.856, -1.649, 4.663], [0.0, 3.297, 4.663]], "atoms_ang": ["Mg 0.000 0.000 0.000", "Mg 0.000 0.000 3.497", "Al 0.000 0.000 8.744", "Al 0.000 -1.649 6.412", "Al -1.428 0.824 6.412", "Al 1.428 0.824 6.412", "O 0.000 0.000 5.436", "O 0.000 1.470 7.515", "O 1.273 -0.735 7.515", "O -1.273 -0.735 7.515", "O 0.000 -1.470 9.973", "O 0.000 0.000 12.052", "O -1.273 0.735 9.973", "O 1.273 0.735 9.973"]}}, "path_r2SCAN": {"columns": ["strain_percent", "stress_GPa", "energy_meV_per_atom", "volume_change_percent", "strain_along_z_percent", "the_Al–O_bond_that_stretches_most_ang", "gap_eV"], "rows": ["0.0 | 0.0 | 0.0 | 0.0 | 0.0 | 1.916 | 6.23", "1.4 | 1.1 | 0.4 | 0.0 | 0.0 | 1.923 | 6.21", "3.5 | 2.72 | 2.8 | 0.0 | 0.0 | 1.934 | 6.18", "7.0 | 5.25 | 11.1 | -0.1 | 0.0 | 1.953 | 6.12", "10.5 | 7.46 | 24.4 | -0.3 | 0.0 | 1.973 | 6.06", "14.0 | 9.25 | 42.1 | -0.6 | 0.0 | 1.994 | 5.99", "17.5 | 10.6 | 63.2 | -1.0 | -0.1 | 2.015 | 5.94", "21.0 | 11.5 | 86.9 | -1.7 | -0.2 | 2.038 | 5.88", "24.5 | 12.5 | 112.4 | -2.2 | -0.3 | 2.067 | 5.81", "28.0 | 13.9 | 140.1 | -2.6 | -0.2 | 2.104 | 5.71", "31.5 | 15.8 | 170.6 | -2.7 | -0.1 | 2.152 | 5.59", "35.0 | 17.5 | 204.3 | -2.5 | 0.3 | 2.214 | 5.44", "38.5 | 18.6 | 240.0 | -1.8 | 0.9 | 2.296 | 5.28", "42.0 | 18.8 | 276.2 | -0.8 | 1.6 | 2.406 | 5.11", "43.8 | 18.6 | 294.0 | -0.3 | 2.1 | 2.465 | 5.02", "45.5 | 17.9 | 311.4 | 0.3 | 2.5 | 2.534 | 4.9"]}, "tests_of_stability_r2SCAN": {"columns": ["strain_percent", "lowest_phonon", "stiffness_of_the_softest_long_wave_GPa"], "rows": ["24.5 | 4.17 THz at Γ | 25.1", "28.0 | 0.92i THz at Γ | –", "31.5 | 4.44i THz at Γ | –", "35.0 | 6.05i THz at Γ | –", "38.5 | 6.96i THz at Γ | –"]}, "path_PBEsol_strain_percent_and_stress_GPa": "0.0 0.0; 1.4 1.0; 3.5 2.46; 7.0 4.76; 10.5 6.75; 14.0 8.36; 17.5 9.58; 21.0 10.5; 24.5 11.4; 28.0 12.9; 31.5 14.5; 35.0 16.2; 38.5 17.4; 42.0 17.7; 43.8 17.5; 45.5 16.9", "path_RPBE_strain_percent_and_stress_GPa": "0.0 0.0; 1.4 0.95; 3.5 2.36; 7.0 4.59; 10.5 6.58; 14.0 8.25; 17.5 9.57; 21.0 10.5; 24.5 11.3; 28.0 12.2; 31.5 13.3; 35.0 14.1; 38.5 14.7; 40.3 14.7; 42.0 14.7; 43.8 14.5; 45.5 14.0", "at_the_highest_stress_r2SCAN": {"space_group": "P-1 (2)", "stresses_xx_yy_zz_yz_xz_xy_GPa_tension_positive": [0.01, 0.02, 0.04, 0.02, 18.8, -0.02], "bonds_in_the_cell_with_their_lengths_unstrained_and_here_ang": ["2 Al–O: 1.92 to 2.41", "2 Al–O: 1.92 to 2.24", "2 Mg–O: 1.94 to 2.20", "2 Mg–O: 1.94 to 2.17", "2 Al–O: 1.92 to 2.10", "2 Al–O: 1.92 to 2.04", "2 Mg–O: 1.94 to 2.00", "6 more sets", "2 Al–O: 1.92 to 1.81", "2 Al–O: 1.92 to 1.79", "2 Al–O: 1.92 to 1.75"], "new_neighbours_ang": ["2 Mg–O: 2.11"], "structure": {"cell_ang": [[-0.993, -2.083, 4.74], [4.563, -2.083, 4.74], [2.306, 2.878, 4.74]], "atoms_ang": ["Mg 0.136 -0.021 -0.224", "Mg 1.333 -0.300 3.779", "Al 3.672 -0.805 8.888", "Al 2.520 -2.244 6.518", "Al 1.391 0.237 6.518", "Al 4.169 0.237 6.518", "O 2.607 -0.611 5.511", "O 3.067 0.763 7.910", "O 4.269 -1.446 7.369", "O 1.616 -1.222 7.710", "O 4.278 -2.372 9.866", "O 4.738 -0.998 12.265", "O 3.075 -0.163 10.407", "O 5.729 -0.387 10.066"]}}, "gaps_there_on_HSE06's_mesh_eV": {"HSE06": 6.03, "r2SCAN": 5.11}, "run_times": ["r²SCAN relaxation of the crystal, in VASP (14 atoms): 159 s on 32 vCPUs (AMD EPYC).", "r²SCAN relaxations along the path, in VASP, 2 runs (14 atoms): 226 to 1,267 s each on 32 vCPUs (AMD EPYC).", "HSE06 single point at the peak, in VASP (14 atoms): 766 s on 32 vCPUs (AMD EPYC).", "r²SCAN single point at the peak, in VASP (14 atoms): 30 s on 32 vCPUs (Intel Xeon).", "r²SCAN phonons and stiffness of the unstrained crystal, in VASP (14 atoms): 521 s on 32 vCPUs (AMD EPYC).", "r²SCAN phonons and stiffness of the strained crystal, in VASP, 5 runs (14 atoms): 1,727 to 2,244 s each on 32 vCPUs (AMD EPYC, Intel Xeon).", "PBEsol relaxation of the crystal, in VASP (14 atoms): 25 s on 32 vCPUs (AMD EPYC).", "PBEsol relaxations along the path, in VASP (14 atoms): 1,151 s on 32 vCPUs (AMD EPYC).", "RPBE relaxation of the crystal, in VASP (14 atoms): 29 s on 32 vCPUs (Intel Xeon).", "RPBE relaxations along the path, in VASP, 2 runs (14 atoms): 382 to 1,288 s each on 32 vCPUs (AMD EPYC)."]}